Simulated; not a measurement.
{"material": "P-31c Ti₃O(0001) on P-3m1 SnSe₂(0001)", "family": "metals on semiconductors and insulators", "design": {"substrate": "SnSe2", "film": "Ti3O", "fit": 1}, "method": "One abrupt interface between two stoichiometric slabs in vacuum, at 0 K, with the film strained to the substrate. Each crystal was relaxed beforehand in r²SCAN+rVV10 in VASP. The learned potential PET-MAD ranked its faces and endings, and with D3 chose the arrangement, and but for a ferromagnet set the film's thinning and inner displacements and each slab's far face, which DFT holds as they are. r²SCAN+rVV10 in our DFT code (PAW, 480 eV, dipole correction) relaxed up to 6 Å on each side of the interface, and the same atoms of each slab alone, for up to three pairs of endings. The values are those of the pair with the highest work of separation less what its two cuts cost in the potential. Band edges are those of the unstrained bulk crystals in HSE06, plus any spin–orbit shift from r²SCAN in VASP, lined up by the atoms' potentials in each slab's middle, and followed to the interface along any field there.", "check_against_measurements": {"summary": "The barriers were compared with published measurements on 249 pairs, whatever face was measured and with a pair's two barriers related by its measured gap, and were 0.45 eV off for electrons and 0.53 for holes (root mean square), with the largest misses on wide gaps. Their differences between two substrates under one metal beat predicting none, though for electrons only narrowly without the gaps of over 5 eV, but those between two metals on one substrate didn't: they were 0.44 eV off against 0.38, though 70% of those measured at 0.2 eV or more had the right sign. The works were compared with those of 62 pairs, mostly from liquid drops on ceramics or glass and then raised by 28% (the median by which the solid metals' calculated surface energies exceed their liquids' measured surface tensions), and were 0.76 J/m² too high on average, most of all on nitrides, SiC and diamond, and their differences were worse than predicting none (1.04 against 0.54 J/m²). The dipole is unchecked. Where two metals' barriers were calculated to differ by 0.65 eV or more, the measured difference was typically a third of that, so a ranking of metals is the calculation's, and may not hold in real contacts. The 25 electron barriers that were calculated at 0.6 eV or less, with 1.5 eV or more for holes, were 0.5 eV too low on average. About a fifth of the library was added after this comparison: most of its magnets, ordered alloys and semimetals, every crystal of over 24 atoms, and those with Pr, Nd or a noble gas. Eleven electron barriers with those metals, seven of them Cr's, were then 0.77 eV off, or 0.43 without Cr on BN, which was 2.2 eV too low. Three more were stopped unfinished.", "properties": {"electron barrier": {"bar": "missed, with an error in a change of substrate of 0.63 eV, against a bar of 0.40 and 1.31 for predicting no change", "least_change_taken_as_resolved": "0.65 eV"}, "hole barrier": {"bar": "missed, with an error in a change of substrate of 0.80 eV, against a bar of 0.40 and 1.71 for predicting no change", "least_change_taken_as_resolved": "0.8 eV"}}, "failed": {"a barrier's change between two metals on one substrate": "an error of 0.44 eV, against a bar of 0.40 and 0.38 for predicting no change", "work of separation": "an error in a change of 1.04 J/m², against a bar of 0.45 and 0.54 for predicting no change"}}, "warnings": ["Nothing tests whether the two crystals would react, or whether this interface could be grown. Other faces, endings or oxygen contents can give very different values."], "caution": "Some of these results are doubtful; see the notes after them.", "substrate": {"formula": "SnSe2", "space_group": "P-3m1", "lattice_lengths_A": [3.835, 3.835, 6.22], "face": "(0001)", "cells_in_the_ending": 1, "outer_planes_before_relaxing": "Se, Sn at 1.6 Å", "hse06_gap_eV": 1.27, "spin_orbit_coupling_included": true, "bare_ionisation_energy_eV": 6.45, "bare_electron_affinity_eV": 5.18}, "film": {"formula": "Ti3O", "space_group": "P-31c", "lattice_lengths_A": [5.127, 5.127, 9.462], "face": "(0001)", "cells_in_the_ending": 1, "outer_planes_before_relaxing": "Ti₃, Ti₃ at 2.2 Å", "bare_work_function_eV": 4.75}, "fit": "4 cells of Ti₃O(0001) on 7 of SnSe₂(0001), with [11-20] along [5-4-10], in 89.1 Å² and 180 atoms; the film is strained by −1.1% and −1.1% in the plane and +0.7% along its normal", "values": {"electron_barrier_eV": 0.35, "hole_barrier_eV": 0.92, "work_of_separation_J_per_m2": 3.78, "shortest_distance_across_A": 2.37, "interface_dipole_eV": -0.79}, "standard_errors": {}, "definitions": {"electron_barrier_eV": "The substrate's conduction edge less the Fermi level.", "hole_barrier_eV": "The Fermi level less the substrate's valence edge.", "work_of_separation_J_per_m2": "The energy to part the interface into two relaxed slabs, with the film still strained.", "shortest_distance_across_A": "The shortest distance between an atom of the substrate and one of the film.", "interface_dipole_eV": "How far joining raises the film's levels against the substrate's, from where a common vacuum level puts them."}, "search": ["the learned potential PET-MAD, with D3's dispersion, relaxed 96 placings of 3 pairs of endings, and has a work of separation of 4.01 J/m² for this one", "SnSe₂ ends, before relaxing and in one cell of its face, in Se, Sn at 1.6 Å", "Ti₃O ends, before relaxing and in one cell of its face, in Ti₃, Ti₃ at 2.2 Å"], "other_endings": [], "bonding": "shortest distance across 2.37 Å (Ti–Se, the film's atom first); contacts within 1.17 times their covalent radii and 0.7 Å of both atoms' shortest: Ti–Se 23.6 per nm² at 2.37–2.77 Å", "structure": {"cell_A": [[-1.917, 9.962, 0.0], [-7.669, -6.642, 0.0], [0.0, 0.0, 50.4]], "symbols": "Se Sn Se Se Sn Se Se Sn Se Se Sn Se Se Sn Se Se Sn Se Se Sn Se Se Sn Se Se Sn Se Se Sn Se Se Sn Se Se Sn Se Se Sn Se Se Sn Se Se Sn Se Se Sn Se Se Sn Se Se Sn Se Se Sn Se Se Sn Se Se Sn Se Se Sn Se Se Sn Se Se Sn Se Se Sn Se Se Sn Se Se Sn Se Se Sn Se O O Ti Ti Ti Ti Ti Ti O O Ti Ti Ti Ti Ti Ti O O Ti Ti Ti Ti Ti Ti O O Ti Ti Ti Ti Ti Ti O O Ti Ti Ti Ti Ti Ti O O Ti Ti Ti Ti Ti Ti O O Ti Ti Ti Ti Ti Ti O O Ti Ti Ti Ti Ti Ti O O Ti Ti Ti Ti Ti Ti O O Ti Ti Ti Ti Ti Ti O O Ti Ti Ti Ti Ti Ti O O Ti Ti Ti Ti Ti Ti", "substrate_atoms": 84, "positions_from_the_learned_potential_A": [[-3.83, -2.21, 6.55], [-5.74, -3.32, 8.12], [-5.75, -1.1, 9.69], [-3.83, -2.21, 12.72], [-5.75, -3.32, 14.3], [-5.75, -1.11, 15.87], [-3.83, -2.21, 18.94], [-5.75, -3.32, 20.52], [-5.75, -1.11, 22.09], [-3.88, -2.24, 25.11], [-5.81, -3.41, 26.59], [-5.37, -1.45, 29.34], [-5.74, 1.11, 6.55], [-7.66, 0.0, 8.12], [-7.66, 2.22, 9.69], [-5.75, 1.11, 12.72], [-7.67, 0.0, 14.3], [-7.67, 2.21, 15.87], [-5.75, 1.11, 18.94], [-7.67, 0.0, 20.52], [-7.67, 2.21, 22.09], [-5.75, 1.09, 24.97], [-7.61, -0.02, 26.6], [-7.72, 2.35, 29.31], [-1.91, 1.11, 6.55], [-3.83, 0.0, 8.12], [-3.83, 2.22, 9.69], [-1.92, 1.11, 12.72], [-3.83, 0.0, 14.3], [-3.83, 2.21, 15.87], [-1.92, 1.11, 18.94], [-3.83, 0.0, 20.52], [-3.83, 2.21, 22.09], [-1.93, 1.11, 25.11], [-3.88, 0.01, 26.59], [-4.02, 2.08, 29.29], [-3.83, 4.43, 6.55], [-5.74, 3.32, 8.12], [-5.75, 5.54, 9.69], [-3.83, 4.43, 12.72], [-5.75, 3.32, 14.3], [-5.75, 5.53, 15.87], [-3.83, 4.43, 18.94], [-5.75, 3.32, 20.52], [-5.75, 5.53, 22.09], [-3.86, 4.43, 24.97], [-5.78, 3.3, 26.5], [-5.61, 5.42, 29.31], [-7.66, 4.43, 6.55], [-9.58, 3.32, 8.12], [-7.66, -4.42, 9.69], [-7.67, 4.43, 12.72], [0.0, 0.0, 14.3], [-7.67, -4.43, 15.87], [-7.67, 4.43, 18.94], [0.0, 0.0, 20.52], [-7.67, -4.43, 22.09], [-7.7, 4.39, 24.96], [-9.57, 3.32, 26.59], [-0.51, 1.97, 29.34], [-7.66, -2.21, 6.55], [-1.91, 3.32, 8.12], [-1.91, 5.54, 9.69], [-7.67, -2.21, 12.72], [-1.92, 3.32, 14.3], [-1.92, 5.53, 15.87], [-7.67, -2.21, 18.94], [-1.92, 3.32, 20.52], [-1.92, 5.53, 22.09], [-7.69, -2.23, 25.06], [-1.97, 3.37, 26.6], [-1.88, 5.99, 29.35], [-1.91, 7.75, 6.55], [-3.83, 6.64, 8.12], [-1.91, -1.1, 9.69], [-1.92, 7.75, 12.72], [-3.83, 6.64, 14.3], [-1.92, -1.11, 15.87], [-1.92, 7.75, 18.94], [-3.83, 6.64, 20.52], [-1.92, -1.11, 22.09], [-1.92, 7.71, 25.12], [-3.87, 6.59, 26.6], [-1.95, -1.15, 29.29], [-5.79, 3.26, 43.85], [-6.75, 0.49, 43.85], [-8.04, -0.55, 42.89], [-5.2, -0.1, 42.89], [-7.01, 2.13, 42.89], [-7.38, 3.79, 40.62], [-0.66, -0.05, 40.63], [-8.36, 1.05, 40.63], [-5.79, 3.26, 39.38], [-8.66, 2.7, 39.37], [-7.07, 2.17, 38.11], [-2.25, 8.23, 38.11], [-7.08, -5.61, 38.11], [-8.35, 1.02, 35.89], [-5.49, 1.62, 35.88], [-6.4, -1.13, 35.91], [-5.79, 3.26, 34.56], [-6.74, 0.52, 34.63], [-8.07, -0.6, 33.48], [-5.17, -0.04, 33.35], [-7.09, 2.16, 33.32], [-7.23, 4.01, 31.04], [-0.51, -0.09, 31.04], [-8.5, 0.91, 31.15], [-0.99, 1.6, 43.85], [-1.95, -1.17, 43.85], [-3.24, -2.22, 42.89], [-2.32, 8.2, 42.89], [-2.21, 0.47, 42.89], [-2.59, 2.13, 40.62], [-5.45, 1.61, 40.63], [-3.57, -0.61, 40.63], [-0.99, 1.6, 39.38], [-3.87, 1.04, 39.37], [-2.28, 0.51, 38.11], [-5.12, -0.07, 38.11], [-4.2, 2.69, 38.11], [-3.54, -0.62, 35.89], [-0.69, -0.07, 35.89], [-3.55, 7.15, 35.89], [-0.97, 1.56, 34.64], [-1.95, -1.17, 34.62], [-3.24, -2.19, 33.34], [-2.33, 8.19, 33.34], [-2.19, 0.46, 33.34], [-2.39, 2.09, 31.14], [-5.7, 1.63, 31.02], [-3.59, -0.47, 31.04], [-1.95, 6.58, 43.85], [-2.91, 3.81, 43.85], [-4.2, 2.77, 42.89], [-1.36, 3.22, 42.89], [-3.17, 5.45, 42.89], [-3.55, 7.11, 40.62], [-4.49, -3.37, 40.63], [-4.52, 4.37, 40.63], [-1.95, 6.58, 39.38], [-4.83, 6.03, 39.37], [-3.24, 5.49, 38.11], [-6.08, 4.91, 38.11], [-3.25, -2.29, 38.11], [-4.51, 4.33, 35.88], [-1.67, 4.92, 35.91], [-2.57, 2.16, 35.89], [-2.0, 6.58, 34.64], [-2.94, 3.8, 34.63], [-4.18, 2.68, 33.31], [-1.31, 3.21, 33.48], [-3.24, 5.45, 33.36], [-3.66, 7.03, 31.04], [-4.56, -3.16, 31.15], [-4.42, 4.15, 31.03], [-4.83, -1.72, 43.85], [-5.79, -4.49, 43.85], [-7.08, -5.54, 42.89], [-6.16, 4.88, 42.89], [-6.05, -2.85, 42.89], [-6.42, -1.19, 40.62], [-1.62, 4.93, 40.63], [-7.4, -3.93, 40.63], [-4.83, -1.72, 39.38], [-7.7, -2.28, 39.37], [-6.11, -2.81, 38.11], [-1.29, 3.25, 38.11], [-8.04, -0.63, 38.11], [-7.37, -3.97, 35.91], [-4.52, -3.37, 35.89], [-7.35, 3.83, 35.88], [-4.81, -1.68, 34.64], [-5.76, -4.51, 34.63], [-7.03, -5.59, 33.36], [-6.09, 4.95, 33.32], [-6.06, -2.8, 33.48], [-6.61, -1.07, 31.33], [-1.63, 4.72, 31.33], [-7.21, -3.83, 31.33]], "relaxed_positions_A": [[-3.83, -2.21, 6.55], [-5.74, -3.32, 8.12], [-5.75, -1.1, 9.69], [-3.83, -2.21, 12.72], [-5.75, -3.32, 14.3], [-5.75, -1.11, 15.87], [-3.83, -2.21, 18.94], [-5.75, -3.32, 20.52], [-5.75, -1.11, 22.09], [-3.89, -2.24, 25.03], [-5.81, -3.4, 26.54], [-5.32, -1.47, 29.38], [-5.74, 1.11, 6.55], [-7.66, 0.0, 8.12], [-7.66, 2.22, 9.69], [-5.75, 1.11, 12.72], [-7.67, 0.0, 14.3], [-7.67, 2.21, 15.87], [-5.75, 1.11, 18.94], [-7.67, 0.0, 20.52], [-7.67, 2.21, 22.09], [-5.76, 1.08, 24.93], [-7.62, -0.04, 26.54], [-7.65, 2.3, 29.36], [-1.91, 1.11, 6.55], [-3.83, 0.0, 8.12], [-3.83, 2.22, 9.69], [-1.92, 1.11, 12.72], [-3.83, 0.0, 14.3], [-3.83, 2.21, 15.87], [-1.92, 1.11, 18.94], [-3.83, 0.0, 20.52], [-3.83, 2.21, 22.09], [-1.92, 1.11, 25.02], [-3.86, 0.01, 26.54], [-4.01, 2.16, 29.36], [-3.83, 4.43, 6.55], [-5.74, 3.32, 8.12], [-5.75, 5.54, 9.69], [-3.83, 4.43, 12.72], [-5.75, 3.32, 14.3], [-5.75, 5.53, 15.87], [-3.83, 4.43, 18.94], [-5.75, 3.32, 20.52], [-5.75, 5.53, 22.09], [-3.86, 4.42, 24.93], [-5.77, 3.3, 26.46], [-5.68, 5.39, 29.37], [-7.66, 4.43, 6.55], [-9.58, 3.32, 8.12], [-7.66, -4.42, 9.69], [-7.67, 4.43, 12.72], [0.0, 0.0, 14.3], [-7.67, -4.43, 15.87], [-7.67, 4.43, 18.94], [0.0, 0.0, 20.52], [-7.67, -4.43, 22.09], [-7.69, 4.39, 24.92], [-9.57, 3.29, 26.53], [-0.54, 1.94, 29.38], [-7.66, -2.21, 6.55], [-1.91, 3.32, 8.12], [-1.91, 5.54, 9.69], [-7.67, -2.21, 12.72], [-1.92, 3.32, 14.3], [-1.92, 5.53, 15.87], [-7.67, -2.21, 18.94], [-1.92, 3.32, 20.52], [-1.92, 5.53, 22.09], [-7.69, -2.24, 24.98], [-1.96, 3.35, 26.54], [-1.88, 6.04, 29.38], [-1.91, 7.75, 6.55], [-3.83, 6.64, 8.12], [-1.91, -1.1, 9.69], [-1.92, 7.75, 12.72], [-3.83, 6.64, 14.3], [-1.92, -1.11, 15.87], [-1.92, 7.75, 18.94], [-3.83, 6.64, 20.52], [-1.92, -1.11, 22.09], [-1.92, 7.69, 25.03], [-3.87, 6.59, 26.54], [-1.94, -1.16, 29.36], [-5.79, 3.27, 43.92], [-6.75, 0.5, 43.92], [-8.04, -0.55, 42.96], [-5.2, -0.09, 42.96], [-7.01, 2.14, 42.96], [-7.38, 3.8, 40.7], [-0.66, -0.05, 40.7], [-8.36, 1.06, 40.7], [-5.79, 3.27, 39.45], [-8.66, 2.71, 39.44], [-7.07, 2.18, 38.18], [-2.25, 8.24, 38.18], [-7.08, -5.61, 38.18], [-8.34, 1.03, 35.96], [-5.49, 1.62, 35.96], [-6.4, -1.13, 35.96], [-5.79, 3.26, 34.66], [-6.74, 0.52, 34.69], [-8.05, -0.59, 33.51], [-5.16, -0.05, 33.4], [-7.08, 2.17, 33.4], [-7.25, 3.96, 31.15], [-0.55, -0.08, 31.12], [-8.49, 0.94, 31.23], [-0.99, 1.61, 43.92], [-1.96, -1.16, 43.92], [-3.24, -2.21, 42.96], [-2.32, 8.21, 42.96], [-2.22, 0.48, 42.96], [-2.59, 2.14, 40.7], [-5.45, 1.61, 40.7], [-3.57, -0.6, 40.7], [-0.99, 1.61, 39.45], [-3.87, 1.05, 39.44], [-2.28, 0.52, 38.18], [-5.12, -0.06, 38.18], [-4.2, 2.69, 38.18], [-3.54, -0.62, 35.96], [-0.69, -0.06, 35.96], [-3.54, 7.16, 35.96], [-0.98, 1.58, 34.71], [-1.95, -1.16, 34.7], [-3.23, -2.2, 33.41], [-2.33, 8.21, 33.41], [-2.2, 0.47, 33.41], [-2.42, 2.08, 31.24], [-5.64, 1.66, 31.15], [-3.58, -0.49, 31.12], [-1.95, 6.59, 43.92], [-2.91, 3.82, 43.92], [-4.2, 2.77, 42.96], [-1.36, 3.23, 42.96], [-3.17, 5.46, 42.96], [-3.55, 7.12, 40.7], [-4.49, -3.37, 40.7], [-4.53, 4.38, 40.7], [-1.95, 6.59, 39.45], [-4.83, 6.03, 39.44], [-3.24, 5.5, 38.18], [-6.08, 4.92, 38.18], [-3.25, -2.29, 38.18], [-4.5, 4.34, 35.96], [-1.66, 4.93, 35.96], [-2.57, 2.17, 35.96], [-1.98, 6.59, 34.7], [-2.93, 3.81, 34.7], [-4.18, 2.7, 33.4], [-1.31, 3.23, 33.51], [-3.22, 5.46, 33.41], [-3.63, 7.05, 31.12], [-4.53, -3.18, 31.24], [-4.46, 4.2, 31.16], [-4.83, -1.71, 43.92], [-5.79, -4.48, 43.92], [-7.08, -5.53, 42.96], [-6.16, 4.89, 42.96], [-6.05, -2.84, 42.96], [-6.42, -1.18, 40.7], [-1.62, 4.93, 40.7], [-7.4, -3.92, 40.7], [-4.83, -1.72, 39.45], [-7.7, -2.27, 39.44], [-6.11, -2.8, 38.18], [-1.29, 3.26, 38.18], [-8.04, -0.63, 38.18], [-7.37, -3.96, 35.97], [-4.52, -3.37, 35.96], [-7.36, 3.84, 35.96], [-4.81, -1.69, 34.71], [-5.77, -4.49, 34.7], [-7.05, -5.57, 33.41], [-6.09, 4.94, 33.4], [-6.08, -2.8, 33.52], [-6.61, -1.09, 31.33], [-1.6, 4.73, 31.33], [-7.23, -3.8, 31.34]], "largest_force_eV_per_A": 0.037}, "notes_on_the_results": {"known_limit": "The crystals have begun to react or mix, which the values include, where atoms have lost at least half of their shortest bonds to their own crystal and are bonded to the other: 4 Se of SnSe₂ (from Sn to Ti). Against measurements of liquid metals on crystals with a gap, this method's works of separation did worse than predicting no change. They are those of ideal, clean faces, and can be many times the measured ones, above all on diamond, SiC and nitrides.", "warnings": ["The interface has rearranged, moving an atom of Se in SnSe₂ by 1.2 Å. The work includes that, and another search could end elsewhere."]}, "run_times": ["structure search with the learned potential PET-MAD and D3 (180 atoms): 725 s on 16 vCPUs (AMD EPYC).", "r²SCAN+rVV10 potentials and edges of a bulk crystal in our DFT code (3 atoms): 5 s on 16 vCPUs (Intel Xeon).", "HSE06 band edges of a bulk crystal in our DFT code (3 atoms): 6 s on 16 vCPUs (AMD EPYC).", "r²SCAN+rVV10 relaxation of a slab in our DFT code, 3 runs (84 to 180 atoms): 26 to 386 s each on 16 vCPUs (AMD EPYC).", "r²SCAN+rVV10 single point of a slab in our DFT code (180 atoms): 276 s on 60 vCPUs (AMD EPYC).", "r²SCAN+rVV10 single point of a slab in our DFT code, 2 runs (84 to 96 atoms): 76 to 81 s each on 16 vCPUs (AMD EPYC, Intel Xeon)."]}